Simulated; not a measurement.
{"material": "Fm-3m Cu(100) on Fd-3m Ge(100)", "family": "metals on semiconductors and insulators", "design": {"substrate": "Ge", "film": "Cu", "fit": 1}, "method": "One abrupt interface between two stoichiometric slabs in vacuum, at 0 K, with the film strained to the substrate. Indices are on the axes of each space group's standard setting. Each crystal was relaxed beforehand in r²SCAN+rVV10 in VASP. The learned potential PET-MAD ranked its faces and endings, and with D3 chose the arrangement, and but for magnetic metals and some other magnets set the film's thinning and inner displacements and each slab's far face, which DFT holds as they are. r²SCAN+rVV10 in our DFT code (PAW, 480 eV, dipole correction) relaxed up to 6 Å on each side of the interface, and the same atoms of each slab alone, for up to three pairs of endings. The values are those of the pair with the highest work of separation less the cost of its two cuts, which is the potential's less what the bare slabs gain in DFT. Band edges are those of the unstrained bulk crystals in HSE06, plus any spin–orbit shift from r²SCAN in VASP, lined up by the atoms' potentials in each slab's middle, and followed to the interface along any field there.", "check_against_measurements": {"summary": "The barriers were compared with published measurements on 249 pairs, whatever face was measured and with a pair's two barriers related by its measured gap, and were 0.45 eV off for electrons and 0.53 for holes (root mean square), with the largest misses on wide gaps. Their differences between two substrates under one metal beat predicting none, though for electrons only narrowly without the gaps of over 5 eV, but those between two metals on one substrate didn't: they were 0.44 eV off against 0.38, though 70% of those measured at 0.2 eV or more had the right sign. The works were compared with those of 62 pairs, mostly from liquid drops on ceramics or glass and then raised by 28% (the median by which the solid metals' calculated surface energies exceed their liquids' measured surface tensions), and were 0.76 J/m² too high on average, most of all on nitrides, SiC and diamond, and their differences were worse than predicting none (1.04 against 0.54 J/m²). The dipole is unchecked. Where two metals' barriers were calculated to differ by 0.65 eV or more, the measured difference was typically a third of that, so a ranking of metals is the calculation's, and may not hold in real contacts. The 25 electron barriers that were calculated at 0.6 eV or less, with 1.5 eV or more for holes, were 0.5 eV too low on average. About a fifth of the library was added after this comparison: most of its magnets, ordered alloys and semimetals, every crystal of over 24 atoms, and those with Pr, Nd or a noble gas. Eleven electron barriers with those metals, seven of them Cr's, were then 0.77 eV off, or 0.43 without Cr on BN, which was 2.2 eV too low. Three more were stopped unfinished.", "properties": {"electron barrier": {"bar": "missed, with an error in a change of substrate of 0.63 eV, against a bar of 0.40 and 1.31 for predicting no change", "least_change_taken_as_resolved": "0.65 eV"}, "hole barrier": {"bar": "missed, with an error in a change of substrate of 0.80 eV, against a bar of 0.40 and 1.71 for predicting no change", "least_change_taken_as_resolved": "0.8 eV"}}, "failed": {"a barrier's change between two metals on one substrate": "an error of 0.44 eV, against a bar of 0.40 and 0.38 for predicting no change", "work of separation": "an error in a change of 1.04 J/m², against a bar of 0.45 and 0.54 for predicting no change"}}, "warnings": ["Nothing tests how far the two crystals would react in time, or whether this interface could be grown. Other faces, endings or oxygen contents can give very different values."], "caution": "Some of these results are doubtful; see the notes after them.", "substrate": {"formula": "Ge", "space_group": "Fd-3m", "lattice_lengths_A": [5.658, 5.658, 5.658], "face": "(100)", "cells_in_the_ending": 1, "outer_planes_before_relaxing": "Ge, Ge at 1.4 Å, Ge at 2.8 Å", "hse06_gap_eV": 0.67, "r2scan_rvv10_gap_without_spin_orbit_coupling_eV": 0.44, "spin_orbit_coupling_included": true, "bare_ionisation_energy_eV": 4.57, "bare_electron_affinity_eV": 3.9}, "film": {"formula": "Cu", "space_group": "Fm-3m", "lattice_lengths_A": [3.569, 3.569, 3.569], "face": "(100)", "cells_in_the_ending": 1, "outer_planes_before_relaxing": "Cu, Cu at 1.8 Å", "note": "The lattice lengths are the unstrained crystal's, and the bare levels the strained film's.", "bare_work_function_eV": 4.61}, "fit": "5 cells of Cu(100) on 2 of Ge(100), with [031] along [001], in 32.0 Å² and 71 atoms; the film is strained by +0.2% and +0.2% in the plane and −0.3% along its normal", "values": {"electron_barrier_eV": 0.63, "hole_barrier_eV": 0.04, "work_of_separation_J_per_m2": 2.13, "shortest_distance_across_A": 2.36, "interface_dipole_eV": 0.08}, "standard_errors": {"electron_barrier_eV": 0.2, "hole_barrier_eV": 0.2, "interface_dipole_eV": 0.2}, "definitions": {"electron_barrier_eV": "The substrate's conduction edge less the Fermi level.", "hole_barrier_eV": "The Fermi level less the substrate's valence edge.", "work_of_separation_J_per_m2": "The energy to part the interface into two relaxed slabs, with the film still strained.", "shortest_distance_across_A": "The shortest distance between an atom of the substrate and one of the film.", "interface_dipole_eV": "How far joining raises the film's levels against the substrate's, from where a common vacuum level puts them.", "standard_errors": "Rough allowances for tied endings, a field in a slab, charge in r²SCAN's bands or a semimetal's gap on the k-mesh. They aren't statistical, and leave out the method's own error."}, "search": ["the learned potential PET-MAD, with D3's dispersion, relaxed 32 placings, and has a work of separation of 2.26 J/m² for this one", "Ge ends, before relaxing and in one cell of its face, in Ge, Ge at 1.4 Å, Ge at 2.8 Å", "the far face of Ge, away from the interface, is capped with hydrogen, which the count of atoms includes"], "other_endings": [], "bonding": "shortest distance across 2.36 Å (Cu–Ge, the film's atom first); contacts within 1.17 times their covalent radii and 0.7 Å of both atoms' shortest: Cu–Ge 18.7 per nm² at 2.36–2.57 Å", "structure": {"cell_A": [[4.001, 4.001, 0.0], [-4.001, 4.001, 0.0], [0.0, 0.0, 48.0]], "symbols": "Ge Ge Ge Ge Ge Ge Ge Ge Ge Ge Ge Ge Ge Ge Ge Ge H H Ge Ge Ge Ge Ge Ge Ge Ge Ge Ge Ge Ge Ge Ge Ge Ge H H Cu Cu Cu Cu Cu Cu Cu Cu Cu Cu Cu Cu Cu Cu Cu Cu Cu Cu Cu Cu Cu Cu Cu Cu Cu Cu Cu Cu Cu Cu Cu Cu Cu Cu Cu", "substrate_atoms": 36, "positions_from_the_learned_potential_A": [[0.01, 2.01, 7.7], [0.0, 0.01, 9.08], [-2.0, 4.01, 10.49], [2.0, 2.0, 11.91], [-0.0, 2.0, 13.33], [-0.0, 4.0, 14.74], [2.0, 4.0, 16.15], [-2.0, 6.0, 17.57], [0.0, 2.0, 18.98], [0.0, 0.0, 20.4], [-2.0, 4.0, 21.81], [-2.0, 6.0, 23.23], [-0.01, 1.99, 24.6], [0.0, 0.07, 26.08], [-1.98, 4.0, 27.5], [-1.41, 5.97, 28.94], [1.19, 2.02, 6.76], [-1.19, 2.01, 6.76], [0.01, 6.01, 7.7], [0.0, 4.01, 9.08], [2.0, 4.01, 10.49], [-2.0, 2.0, 11.91], [-0.0, 6.0, 13.33], [-0.0, 8.0, 14.74], [-2.0, 4.0, 16.15], [-2.0, 2.0, 17.57], [0.0, 6.0, 18.98], [-0.0, 4.0, 20.4], [2.0, 4.0, 21.81], [2.0, 6.0, 23.23], [0.01, 6.0, 24.69], [0.01, 3.92, 26.06], [1.99, 3.94, 27.52], [1.47, 5.97, 28.81], [1.19, 6.02, 6.76], [-1.19, 6.01, 6.76], [1.04, 1.14, 41.24], [-2.16, 3.55, 39.53], [1.04, 1.15, 37.76], [-2.16, 3.55, 36.01], [1.04, 1.15, 34.27], [-2.18, 3.56, 32.51], [1.04, 1.18, 30.74], [-0.56, 4.35, 41.24], [0.24, 2.75, 39.53], [-0.56, 4.35, 37.76], [0.24, 2.75, 36.01], [-0.57, 4.35, 34.27], [0.25, 2.76, 32.51], [-0.58, 4.32, 30.76], [0.24, 6.75, 41.24], [1.04, 5.15, 39.53], [0.24, 6.75, 37.76], [1.04, 5.15, 36.01], [0.25, 6.74, 34.27], [1.04, 5.13, 32.52], [0.23, 6.74, 30.73], [-1.36, 1.94, 41.24], [3.44, 4.35, 39.53], [-1.36, 1.95, 37.76], [3.44, 4.35, 36.01], [-1.36, 1.95, 34.25], [3.46, 4.34, 32.49], [-1.33, 1.95, 30.82], [1.84, 3.55, 41.24], [-1.36, 5.95, 39.53], [1.84, 3.55, 37.76], [-1.36, 5.95, 36.01], [1.85, 3.55, 34.27], [-1.36, 5.96, 32.52], [1.83, 3.57, 30.71]], "relaxed_positions_A": [[0.01, 2.01, 7.7], [0.0, 0.01, 9.08], [-2.0, 4.01, 10.49], [2.0, 2.0, 11.91], [0.0, 2.0, 13.33], [0.0, 4.0, 14.74], [2.0, 4.0, 16.15], [-2.0, 6.0, 17.57], [0.0, 2.0, 18.98], [0.0, 0.0, 20.4], [-2.0, 4.0, 21.81], [-2.0, 6.0, 23.23], [-0.01, 1.99, 24.59], [0.0, 0.07, 26.07], [-1.98, 4.0, 27.49], [-1.38, 5.97, 28.92], [1.19, 2.02, 6.76], [-1.19, 2.01, 6.76], [0.01, 6.01, 7.7], [0.0, 4.01, 9.08], [2.0, 4.01, 10.49], [-2.0, 2.0, 11.91], [0.0, 6.0, 13.33], [0.0, 8.0, 14.74], [-2.0, 4.0, 16.15], [-2.0, 2.0, 17.57], [0.0, 6.0, 18.98], [0.0, 4.0, 20.4], [2.0, 4.0, 21.81], [2.0, 6.0, 23.23], [0.01, 6.0, 24.69], [0.0, 3.92, 26.04], [1.99, 3.94, 27.49], [1.45, 5.96, 28.8], [1.19, 6.02, 6.76], [-1.19, 6.01, 6.76], [1.04, 1.16, 41.27], [-2.16, 3.56, 39.56], [1.04, 1.16, 37.79], [-2.16, 3.56, 36.04], [1.04, 1.17, 34.27], [-2.17, 3.57, 32.5], [1.04, 1.2, 30.71], [-0.56, 4.36, 41.27], [0.24, 2.76, 39.56], [-0.56, 4.36, 37.79], [0.24, 2.76, 36.04], [-0.57, 4.37, 34.27], [0.25, 2.78, 32.5], [-0.57, 4.34, 30.73], [0.24, 6.76, 41.27], [1.04, 5.16, 39.56], [0.24, 6.76, 37.79], [1.04, 5.16, 36.04], [0.25, 6.75, 34.26], [1.04, 5.14, 32.51], [0.23, 6.76, 30.73], [-1.36, 1.96, 41.27], [3.44, 4.36, 39.56], [-1.36, 1.96, 37.79], [3.44, 4.36, 36.04], [-1.35, 1.96, 34.26], [3.46, 4.35, 32.48], [-1.32, 1.96, 30.8], [1.84, 3.56, 41.27], [-1.36, 5.96, 39.56], [1.84, 3.56, 37.79], [-1.36, 5.96, 36.04], [1.85, 3.56, 34.27], [-1.36, 5.97, 32.5], [1.82, 3.59, 30.68]], "largest_force_eV_per_A": 0.014}, "notes_on_the_results": {"known_limit": "Against measurements of liquid metals on crystals with a gap, this method's works of separation did worse than predicting no change. They are those of ideal, clean faces, and can be many times the measured ones, above all on diamond, SiC and nitrides. Our DFT code often warns that a k-mesh, which is shifted off Γ, lacks the crystal's symmetry. For 107 bulk crystals with that warning, the HSE06 gaps were within 0.1 eV of VASP's. Its effect on the slabs is untested. ", "warnings": ["Alone, the slab of Ge has states deep in its gap, as a face that isn't fully reconstructed does. Its bare levels, the dipole and the work may therefore be far from a real surface's, and so may the line-up where the crystals hardly bond.", "The Fermi level has reached r²SCAN's own valence band, whose carriers hold it back, so the barriers are less sure. The edges are read just behind the relaxed atoms."]}, "run_times": ["structure search with the learned potential PET-MAD and D3 (71 atoms): 93 s on 16 vCPUs (AMD EPYC).", "r²SCAN+rVV10 potentials and edges of a bulk crystal in our DFT code (2 atoms): 3 s on 16 vCPUs (AMD EPYC).", "HSE06 band edges of a bulk crystal in our DFT code (2 atoms): 4 s on 16 vCPUs (AMD EPYC).", "r²SCAN+rVV10 relaxation of a slab in our DFT code, 3 runs (35 to 71 atoms): 35 to 241 s each on 16 vCPUs (AMD EPYC).", "r²SCAN+rVV10 single point of a slab in our DFT code, 3 runs (35 to 71 atoms): 31 to 168 s each on 16 vCPUs (AMD EPYC)."]}